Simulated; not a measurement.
{"property": "nucleation of a metal on a surface: a small cluster, flat against heaped", "metal": "Al", "atoms": 6, "substrate": "Si(111), with one H on each top Si atom", "series": ["Al clusters on Si(111), with one H on each top Si atom, by the number of atoms", "Clusters of 6 atoms on Si(111), with one H on each top Si atom, by the metal", "Clusters of 6 Al atoms, by the substrate"], "slab": "The slab was cut from the bulk crystal, with 3 bilayers and an H-capped back. The lowest bilayer and its H are held. Its cell has 72 atoms.", "method": "Plane-wave PAW DFT, with a dipole correction, a 2×2 k-mesh and 0.03 eV of Gaussian smearing, from which the energies are extrapolated to none. r²SCAN+rVV10 (cutoff 510 eV) chose the structures. PBEsol (510 eV) and rev-vdW-DF2 (510 eV) relaxed those again wherever they give a value, with no wider search. All are on r²SCAN+rVV10's lattice. HSE06+D3(BJ) (510 eV) gives single points on r²SCAN+rVV10's structures. In the DFT code each final energy had a search for lower electronic states with collinear spins, which doesn't try every magnetic order. There is no spin–orbit, zero-point or thermal term, and no vibrations were calculated. The free atom is in each method's lowest state, which needn't be the real atom's.", "search": "The learned potentials PET-MAD-S v1.6.0 and PET-OMat-S v1.0.0 (with D3) and a third one relaxed 578 random, grown and altered starts, some of them as deep as the lone adatom, and any that split or came within 4.3 Å of its periodic image was dropped. r²SCAN+rVV10 at 450 eV on a 1×1 k-mesh shifted off Γ began to relax 38 of their low structures, and went on with 19, of which 4 had the full settings. A potential also chose some of the relaxations' steps, but every structure here ends on DFT's own forces (at most 0.06 eV/Å, or 0.08 in the other relaxed methods).", "definitions": "A cluster is heaped if an atom sits on top of others, or stands over 1.2 Å above one and clearly further from the slab, so an upright one counts. Any other is called flat, and can be tilted, puckered or even three-dimensional. Either may be a saddle. One under which a bond of the slab has parted counts apart, as reacted. Reactions, alloying and defects weren't searched for. But for their difference, the energies are of the lower of flat and heaped, and a positive binding is a gain.", "known_errors": "This method missed our own marks against measurements. In r²SCAN+rVV10, dimers' binding on metals had a median error of 47% (0.09 eV; always guessing the measured median gives 34%), too strong in 6 of 14, with the right sign in 10 of 11 changes over 0.1 eV. Lone atoms' binding, nearly all on metals, had a median error of 26% (0.53 eV; always guessing the measured median gives 15%), too strong in 21 of 26, with the right sign in 48 of 62 changes over 0.1 eV. Whether the flat cluster of six is the lower gave the observed wetting in 50 of 59 pairs, and wrongly said 'wets' in 9 and 'does not wet' in 0, while guessing that metals alone are wetted gets 50. No nitride, silica or passivated face was among these. A search of twice the effort from another seed, on 25 random pairs of this sort, ended over 0.1 eV lower for 8 of 129 structures and as much higher for 1 (by at most 1.2 eV, or 11% of that one's binding against free atoms). It found 6 forms that the first hadn't, and missed 3. With a denser mesh (and a metal one layer thicker) or a wider sheet, the binding per atom of 12 clusters of four against free atoms moved by at most 0.09 eV (2%). Heaped less flat moved by at most 0.11 eV (10% of its mean size), but for one case whose new search missed the lowest heap, by 2.0 eV.", "doubts": ["Some of these results are doubtful; see the notes after them."], "energies_eV": {"heaped less flat, for the whole cluster (positive if flat is lower)": {"r²SCAN+rVV10": -1.08, "HSE06+D3(BJ)": -0.93}, "binding per atom, against lone adatoms": {"r²SCAN+rVV10": 1.38, "HSE06+D3(BJ)": 1.11}, "binding of the last atom, against a lone adatom": {"r²SCAN+rVV10": 2.45}, "energy per atom over the bulk metal": {"r²SCAN+rVV10": 1.54}, "binding per atom, against free atoms": {"r²SCAN+rVV10": 2.2, "HSE06+D3(BJ)": 2.17}, "binding against two clusters, of 4 and 2 atoms": {"r²SCAN+rVV10": 2.87, "HSE06+D3(BJ)": 2.57}, "binding against two clusters, of 3 and 3 atoms": {"r²SCAN+rVV10": 3.76}}, "agreement_on_the_sign": {"heaped less flat, for the whole cluster (positive if flat is lower)": "all 2 methods agree", "binding per atom, against lone adatoms": "all 2 methods agree"}, "changes_of_form": ["In PBEsol the flat cluster reacted with the surface.", "In PBEsol the heaped cluster reacted with the surface.", "In rev-vdW-DF2 the heaped cluster reacted with the surface.", "Of the flat structures that r²SCAN+rVV10 followed, 3 became heaped and 6 reacted with the surface. So the one that is given may be barely stable, or a saddle.", "Of the heaped structures that r²SCAN+rVV10 followed, 2 became flat and 6 reacted with the surface. So the one that is given may be barely stable, or a saddle."], "reacted_over_the_lowest_intact_in_r²SCAN+rVV10_eV": -2.98, "structures_in_r²SCAN+rVV10": {"surface_cell_ang": [[11.53, 0.0], [-5.77, 9.99]], "flat": {"shape": "three-dimensional", "raised_atoms": 0, "distances_between_neighbours_ang": [2.56, 2.56, 2.56, 2.65, 2.65, 2.67, 2.67, 2.68, 2.68], "each_atom's_nearest_in_the_slab_ang": ["H 3.42", "H 3.44", "H 3.41", "H 2.20", "H 2.20", "H 2.21"], "heights_over_the_clean_slab's_highest_atom_but_H_ang": [4.3, 4.31, 4.27, 3.53, 3.56, 3.59], "largest_move_of_a_slab_atom_but_H_ang": 0.05, "bader_charge_e": 0.28, "atoms'_Hirshfeld_moments_muB": [0.1, 0.0, -0.1, 0.0, 0.1, -0.1], "moment_of_the_cell_muB": 0.0, "highest_filled_and_lowest_empty_level_on_the_mesh_from_the_vacuum_eV": [-4.46, -3.9], "binding_within_the_cluster_lifted_off_and_frozen_eV": 11.4, "binding_of_that_frozen_cluster_to_the_slab_eV": 0.7, "distance_to_its_periodic_image_ang": 6.4, "atoms_from_its_middle_ang": ["Al 1.28 -0.73 0.38", "Al -1.28 -0.73 0.38", "Al 0.00 1.48 0.34", "Al 2.58 1.48 -0.40", "Al -2.57 1.46 -0.36", "Al -0.02 -2.95 -0.34"], "nearest_slab_atoms_ang": ["H 1.92 1.08 -2.45", "H -1.99 1.09 -2.45", "H -0.03 -2.31 -2.45"]}, "heaped": {"shape": "three-dimensional", "raised_atoms": 4, "distances_between_neighbours_ang": [2.51, 2.52, 2.52, 2.57, 2.58, 2.59, 2.6, 2.64, 2.65, 3.15, 3.25], "each_atom's_nearest_in_the_slab_ang": ["H 2.47", "H 1.98", "H 1.75, Si 2.61", "H 2.97, H 3.37", "H 4.26", "H 3.41"], "heights_over_the_clean_slab's_highest_atom_but_H_ang": [3.71, 3.21, 2.42, 3.84, 5.55, 4.19], "largest_move_of_a_slab_atom_but_H_ang": 0.12, "atoms'_Hirshfeld_moments_muB": [0.0, 0.0, 0.0, 0.0, 0.0, 0.0], "moment_of_the_cell_muB": 0.0, "highest_filled_and_lowest_empty_level_on_the_mesh_from_the_vacuum_eV": [-4.76, -4.03], "binding_within_the_cluster_lifted_off_and_frozen_eV": 12.16, "binding_of_that_frozen_cluster_to_the_slab_eV": 1.03, "distance_to_its_periodic_image_ang": 7.6, "atoms_from_its_middle_ang": ["Al 1.23 -1.52 -0.11", "Al -1.24 -1.57 -0.61", "Al 0.15 0.53 -1.40", "Al -1.98 0.83 0.02", "Al -0.14 0.79 1.73", "Al 1.97 0.93 0.37"], "nearest_slab_atoms_ang": ["H 0.11 1.99 -2.36", "H -1.97 -2.21 -2.33", "H 2.20 -2.11 -2.30", "Si 0.15 1.39 -3.87", "H -3.74 1.35 -2.32", "Si -1.81 -2.01 -3.85", "Si 0.15 -0.88 -4.46"]}, "reacted": {"shape": "three-dimensional", "distances_between_neighbours_ang": [2.53, 2.54, 2.56, 2.57, 2.58, 2.58, 2.71, 2.8, 2.92], "each_atom's_nearest_in_the_slab_ang": ["H 1.78, Si 2.62", "H 1.83, Si 2.68, Si 2.95, Si 3.01", "H 1.68", "H 1.71, Si 2.55", "H 1.58, Si 2.45", "H 1.72, Si 2.60"], "heights_over_the_clean_slab's_highest_atom_but_H_ang": [2.2, 2.13, 2.98, 2.4, 2.51, 2.4], "slab_bonds_parted": {"H–Si": 3}, "largest_move_of_a_slab_atom_but_H_ang": 0.15, "bader_charge_e": 5.34, "atoms'_Hirshfeld_moments_muB": [0.0, 0.0, 0.0, 0.0, 0.0, 0.0], "moment_of_the_cell_muB": 0.0, "highest_filled_and_lowest_empty_level_on_the_mesh_from_the_vacuum_eV": [-4.81, -3.83], "distance_to_its_periodic_image_ang": 6.6, "atoms_from_its_middle_ang": ["Al -1.05 -1.02 -0.23", "Al 1.62 -1.49 -0.31", "Al -0.03 -3.25 0.55", "Al 1.08 0.97 -0.04", "Al 0.06 3.34 0.07", "Al -1.68 1.43 -0.04"], "nearest_slab_atoms_ang": ["H 0.12 4.45 1.20", "H -0.08 -4.15 -0.87", "H 1.95 -0.15 0.90", "H -1.95 0.02 0.90", "Si 0.02 3.57 -2.37", "Si 1.90 0.23 -2.34", "Si -1.88 0.27 -2.35", "Si 0.01 -3.08 -2.28", "H 3.91 -3.07 -0.96", "Si 1.91 -2.00 -3.19", "Si -1.89 -1.98 -3.16", "H -3.90 3.62 -0.95", "Si 0.01 1.37 -3.23"]}}, "states_in_HSE06+D3(BJ)": {"flat": {"moment_of_the_cell_muB": 0.0, "highest_filled_and_lowest_empty_level_on_the_mesh_from_the_vacuum_eV": [-4.58, -3.74]}, "heaped": {"moment_of_the_cell_muB": 0.0, "highest_filled_and_lowest_empty_level_on_the_mesh_from_the_vacuum_eV": [-4.84, -3.88]}, "clean slab": {"band_edges_from_the_vacuum_on_a_3x3_mesh_through_Gamma_eV": [-5.15, -3.44]}, "D3's_part_of_heaped_less_flat_which_can_jump_with_coordination_eV": 0.08}, "lone_adatom": {"binding_against_the_free_atom_eV": {"r²SCAN+rVV10": 0.82, "PBEsol": 1.37, "rev-vdW-DF2": 0.87, "HSE06+D3(BJ)": 1.05}, "in_r²SCAN+rVV10": {"each_atom's_nearest_in_the_slab_ang": ["H 2.35, H 2.49, H 2.52"], "heights_over_the_clean_slab's_highest_atom_but_H_ang": [1.9], "largest_move_of_a_slab_atom_but_H_ang": 0.07, "bader_charge_e": 0.53, "atoms'_Hirshfeld_moments_muB": [-0.3], "moment_of_the_cell_muB": -1.0, "highest_filled_and_lowest_empty_level_on_the_mesh_from_the_vacuum_eV": [-3.72, -3.51]}}, "free_atom's_unpaired_electrons": {"r²SCAN+rVV10": 1.0, "PBEsol": 1.0, "rev-vdW-DF2": 1.0, "HSE06+D3(BJ)": 1.0}, "bulk_metal_cohesive_energy_eV": {"r²SCAN+rVV10": 3.74, "PBEsol": 3.81, "rev-vdW-DF2": 3.35}, "clean_slab_in_r²SCAN+rVV10": {"band_edges_from_the_vacuum_on_a_3x3_mesh_through_Gamma_eV": [-4.92, -3.63]}, "other_runs": "Those of the lone adatom, the clean slab and the other references are in this pair's record of two atoms, and each smaller cluster's in its own.", "notes_on_the_results": {"doubts": ["The flat cluster rests on top of the surface's caps, 1.1 Å higher than the foot of the heaped one, which reaches between them, so heaped less flat isn't a preference of shape. Starts at the lone adatom's depth left no lower intact flat one, though a flat one between them may have been missed.", "The lone adatom is only metastable. A separate search found one that stretches or opens a bond of the surface, and is more strongly bound by 0.21 eV in PBEsol (13% of its binding), 0.57 eV in r²SCAN+rVV10 (41% of its binding) and 0.34 eV in rev-vdW-DF2 (28% of its binding).", "With 5 and 6 Al a learned potential gave a lower structure that came too near its periodic image, such as an endless chain, so a larger cell may hold a lower and longer shape.", "With 2, 3, 4, 5 and 6 Al a reacted structure lies lower in r²SCAN+rVV10, so the intact ones that the energies use are only metastable.", "The program questioned the state or energy of the lone adatom in HSE06+D3(BJ) (dispersion_reference_change)."]}, "run_times": ["relaxations with a learned potential, and not DFT, 5 runs (78 atoms): 1 to 34 s each on one shared H100.", "search for a cluster's structures on the learned potential PET-MAD-S v1.6.0 (78 atoms): 535 s on 8 vCPUs (Intel Xeon).", "search for a cluster's structures on the learned potential PET-OMat-S v1.0.0 (78 atoms): 327 s on 8 vCPUs (AMD EPYC).", "r²SCAN+rVV10 points of a first look at a cluster, in the DFT code, 3 runs (78 atoms): 161 to 344 s each on 8 vCPUs (AMD EPYC).", "r²SCAN+rVV10 points of a first look at a cluster (first steps chosen on PET-MAD-S v1.6.0, corrected to them), in the DFT code, 14 runs (78 atoms): 71 to 365 s each on 8 vCPUs (AMD EPYC, AMD EPYC 9755, Intel Xeon).", "r²SCAN+rVV10 points of a first look at a cluster (first steps chosen on PET-OMat-S v1.0.0, corrected to them), in the DFT code, 13 runs (78 atoms): 70 to 269 s each on 8 vCPUs (AMD EPYC, AMD EPYC 9755, Intel Xeon).", "r²SCAN+rVV10 points that relax a cluster (first steps chosen on PET-MAD-S v1.6.0, corrected to them), in the DFT code, 10 runs (78 atoms): 105 to 1,341 s each on 8 vCPUs (AMD EPYC, AMD EPYC 9755, Intel Xeon).", "r²SCAN+rVV10 points that relax a cluster (first steps chosen on PET-OMat-S v1.0.0, corrected to them), in the DFT code, 2 runs (78 atoms): 408 to 607 s each on 8 vCPUs (AMD EPYC).", "r²SCAN+rVV10 points that relax a cluster, in the DFT code, 2 runs (78 atoms): 23 to 44 s each on 8 vCPUs (AMD EPYC, AMD EPYC 9755).", "r²SCAN+rVV10 points that relax a cluster, with the search for lower states, in the DFT code, 2 runs (78 atoms): 531 to 638 s each on 16 vCPUs (AMD EPYC).", "r²SCAN+rVV10 points that relax a cluster, with the search for lower states (first steps chosen on PET-MAD-S v1.6.0, corrected to them), in the DFT code (78 atoms): 143 s on 16 vCPUs (AMD EPYC).", "search for a cluster's structures at the lone adatom's depth, on the learned potential PET-MAD-S v1.6.0, 2 runs (78 atoms): 182 to 186 s each on 16 vCPUs (AMD EPYC, Intel Xeon).", "search for a cluster's structures at the lone adatom's depth, on the learned potential PET-OMat-S v1.0.0, 2 runs (78 atoms): 136 to 164 s each on 16 vCPUs (AMD EPYC, Intel Xeon).", "r²SCAN+rVV10 points of a first look at a cluster (first steps chosen on PET-MAD-S v1.6.0, corrected to them), in the DFT code, 4 runs (78 atoms): 22 to 32 s each on one H100.", "r²SCAN+rVV10 points of a first look at a cluster (first steps chosen on PET-OMat-S v1.0.0, corrected to them), in the DFT code, 4 runs (78 atoms): 16 to 25 s each on one H100.", "r²SCAN+rVV10 points that relax a cluster (first steps chosen on PET-OMat-S v1.0.0, corrected to them), in the DFT code, 3 runs (78 atoms): 21 to 37 s each on one H100.", "r²SCAN+rVV10 points that relax a cluster (first steps chosen on PET-MAD-S v1.6.0, corrected to them), in the DFT code, 2 runs (78 atoms): 39 s each on one H100.", "r²SCAN+rVV10 points that relax a cluster, with the search for lower states (first steps chosen on PET-OMat-S v1.0.0, corrected to them), in the DFT code (78 atoms): 26 s on one H100.", "PBEsol points that relax a cluster, with the search for lower states, in the DFT code, 2 runs (78 atoms): 122 to 566 s each on 16 vCPUs (AMD EPYC 9755, Intel Xeon).", "rev-vdW-DF2 points that relax a cluster, with the search for lower states, in the DFT code, 2 runs (78 atoms): 157 to 198 s each on 16 vCPUs (AMD EPYC).", "HSE06+D3(BJ) single point of a cluster on its slab, with the search for lower states, in the DFT code, 2 runs (78 atoms): 800 to 4,320 s each on 32 vCPUs (AMD EPYC 9755, Intel Xeon).", "r²SCAN+rVV10 single points of a cluster lifted off its slab, with the search for lower states, in the DFT code, 2 runs (6 atoms): 234 to 526 s each on 8 vCPUs (Intel Xeon).", "PBEsol points that relax a cluster, with the search for lower states (first steps chosen on PET-MAD-S v1.6.0, corrected to them), in the DFT code (78 atoms): 201 s on 16 vCPUs (AMD EPYC).", "rev-vdW-DF2 points that relax a cluster, with the search for lower states (first steps chosen on PET-MAD-S v1.6.0, corrected to them), in the DFT code (78 atoms): 270 s on 16 vCPUs (Intel Xeon)."]}